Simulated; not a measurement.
{"formula": "Ni7GaP2", "space_group": "I4/mmm", "property": "plasma frequency and Fermi velocity", "method": {"name": "r²SCAN", "program": "The DFT code and BoltzTraP2 26.3.1", "known_error": "In our tests on 28 metals, its plasma frequencies missed the measured ones by 13% in the median and were mostly too high, most of all in the magnets Fe and FeSn, at 1.7 and 2.6 times the measured."}, "notes": ["BoltzTraP2 interpolated the bands from 1183 irreducible k-points. The sums over the Fermi surface are at 300 K, without spin–orbit coupling. The plasma frequency is Drude's, unscreened. All electrons are taken to have one mean free path λ, which isn't calculated. Correlations that make electrons heavier are left out."], "structure": {"cell": {"a": 3.606, "c": 17.544}, "sites": [["Ni", "2a", 0, 0, 0], ["Ni", "4d", 0, 0.5, 0.25], ["Ni", "8g", 0, 0.5, 0.1007], ["Ga", "2b", 0, 0, 0.5], ["P", "4e", 0, 0, 0.172]], "relaxed_in": "r²SCAN", "starting_structure": "a guess, made by putting other elements into another crystal's structure, and relaxing or resizing it with learned potentials"}, "values": {"plasma_frequency_eV": 4.02, "rms_fermi_velocity_1e5_m_per_s": 3.72, "resistivity_times_mean_free_path_1e-16_ohm_m2": 13.7, "lowest_plasma_frequency_eV": 3.73, "highest_plasma_frequency_eV": 4.16, "resistivity_times_mean_free_path_along_best_axis_1e-16_ohm_m2": 12.3, "resistivity_times_mean_free_path_along_worst_axis_1e-16_ohm_m2": 17.6}, "ground_state": {"method": "r²SCAN", "program": "dft", "energy_above_hull_meV_per_atom": 8, "magnetic_order": "none"}, "notes_on_the_results": {"notes": ["The plasma frequency is 4.16 eV in the ab plane and 3.73 along c, with a root mean square of 4.02. On their own k-mesh, these sums have 0.51 states per eV and atom at the Fermi level.", "The resistivity times λ is 12.3 × 10⁻¹⁶ Ω m² in the ab plane and 17.6 along c, with a harmonic mean of 13.7."]}, "run_times": {"this_property": ["r²SCAN single point with band energies (10 atoms, 512 k-points, bands at 72 k-points): 18 s on 4 vCPUs (AMD EPYC).", "r²SCAN single point with band energies, 7 runs (10 atoms, 512 k-points): from 9 s (bands at 180 k-points) to 22 s (bands at 591 k-points) on 16 vCPUs (AMD EPYC), summing to 1.9 min.", "BoltzTraP2, band interpolation and Boltzmann transport, 4 runs (10 atoms, 10 bands): from 5 s (72 irreducible k-points) to 18 s (1,183 irreducible k-points) on 4 vCPUs (Intel Xeon), summing to 36 s.", "Together these used 34 vCPU-minutes."]}}